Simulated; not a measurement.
{"formula": "RbLu5Te8", "space_group": "C2/m", "property": "Bader charges", "method": {"name": "r²SCAN+rVV10, with Bader's analysis of the density", "program": "our DFT code", "known_error": "In our tests on over 100 crystals, our DFT code's and VASP's mean charges of an element differed by 0.01 e in the median, and by about 0.3 e at most, in perchlorates, where our DFT code's match a calculation with all the electrons."}, "notes": ["Sites are numbered by element in the order of the structure's list, and are given only where an element's atoms differ by 0.05 e or more.", "A Bader charge is not an oxidation state: in a salt it's usually smaller, and in an alloy it also counts how the atoms share the space.", "Our own script averages the atoms' charges, and gives any maximum of the density on a bond between two like atoms of a non-metal or metalloid to those atoms.", "The values leave out spin–orbit coupling.", "The remaining notes are on the crystal's structure and ground state.", "Without spin–orbit coupling, a narrow gap in r²SCAN+rVV10 of a compound of Sb, Te, Hg or Tl can be too wide as well as too narrow.", "With spin–orbit coupling a gap in r²SCAN+rVV10 is usually too narrow, so it needn't be nearer the real one than the gap without."], "caution": "The crystal's structure or ground state is in some doubt; see the notes after the results.", "structure": {"cell": {"a": 21.987, "b": 4.286, "c": 10.497, "beta": 104.22}, "sites": [["Rb", "2a", 0, 0, 0], ["Lu", "2d", 0, 0.5, 0.5], ["Lu", "4i", 0.155, 0, 0.4688], ["Lu", "4i", 0.2046, 0, 0.8456], ["Te", "4i", 0.0754, 0, 0.6642], ["Te", "4i", 0.2648, 0, 0.3447], ["Te", "4i", 0.3365, 0, 0.0003], ["Te", "4i", 0.4176, 0, 0.6924]], "relaxed_in": "r²SCAN+rVV10", "starting_structure": "a guess, made by putting other elements into another crystal's structure, and relaxing or resizing it with learned potentials"}, "values": {"mean_charges_e": {"Rb": 0.85, "Lu": 1.8, "Te": -1.23}, "charges_of_unlike_sites_e": {"Te1": -1.23, "Te2": -1.27, "Te3": -1.2, "Te4": -1.22}, "mean_basin_volumes_Å3": {"Rb": 33.6, "Lu": 15.7, "Te": 45.9}}, "ground_state": {"method": "r²SCAN+rVV10", "program": "our DFT code", "energy_above_hull_meV_per_atom": 3, "magnetic_order": "none"}, "notes_on_the_results": {"notes": ["The remaining notes are on the crystal's structure and ground state.", "The ground state's band edges weren't searched for again with spin–orbit coupling, so its gap with that may be too wide."]}, "run_times": {"this_property": ["Our DFT code, r²SCAN+rVV10 single point with Bader charges (14 atoms, 96 k-points): 54 s on 16 vCPUs (Intel Xeon)."]}}